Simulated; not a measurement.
{"material": "P6/mmm La₁₀Si₈O₃(10-10) on P2₁/c SrNb₂O₆(101)", "family": "metals on semiconductors and insulators", "design": {"substrate": "SrNb2O6", "film": "La10Si8O3", "fit": 1}, "method": "One abrupt interface between two stoichiometric slabs in vacuum, at 0 K, with the film strained to the substrate. Indices are on the axes of each space group's standard setting. Each crystal was relaxed beforehand in r²SCAN+rVV10 in VASP. The learned potential PET-MAD ranked its faces and endings, and with D3 chose the arrangement, and but for magnetic metals and some other magnets set the film's thinning and inner displacements and each slab's far face, which DFT holds as they are. r²SCAN+rVV10 in our DFT code (PAW, 480 eV, dipole correction) relaxed up to 6 Å on each side of the interface, and the same atoms of each slab alone, for up to three pairs of endings. The values are those of the pair with the highest work of separation less the cost of its two cuts, which is the potential's less what the bare slabs gain in DFT. Band edges are those of the unstrained bulk crystals in HSE06, plus any spin–orbit shift from r²SCAN in VASP, lined up by the atoms' potentials in each slab's middle, and followed to the interface along any field there.", "check_against_measurements": {"summary": "The barriers were compared with published measurements on 249 pairs, whatever face was measured and with a pair's two barriers related by its measured gap, and were 0.45 eV off for electrons and 0.53 for holes (root mean square), with the largest misses on wide gaps. Their differences between two substrates under one metal beat predicting none, though for electrons only narrowly without the gaps of over 5 eV, but those between two metals on one substrate didn't: they were 0.44 eV off against 0.38, though 70% of those measured at 0.2 eV or more had the right sign. The works were compared with those of 62 pairs, mostly from liquid drops on ceramics or glass and then raised by 28% (the median by which the solid metals' calculated surface energies exceed their liquids' measured surface tensions), and were 0.76 J/m² too high on average, most of all on nitrides, SiC and diamond, and their differences were worse than predicting none (1.04 against 0.54 J/m²). The dipole is unchecked. Where two metals' barriers were calculated to differ by 0.65 eV or more, the measured difference was typically a third of that, so a ranking of metals is the calculation's, and may not hold in real contacts. The 25 electron barriers that were calculated at 0.6 eV or less, with 1.5 eV or more for holes, were 0.5 eV too low on average. About a fifth of the library was added after this comparison: most of its magnets, ordered alloys and semimetals, every crystal of over 24 atoms, and those with Pr, Nd or a noble gas. Eleven electron barriers with those metals, seven of them Cr's, were then 0.77 eV off, or 0.43 without Cr on BN, which was 2.2 eV too low. Three more were stopped unfinished.", "properties": {"electron barrier": {"bar": "missed, with an error in a change of substrate of 0.63 eV, against a bar of 0.40 and 1.31 for predicting no change", "least_change_taken_as_resolved": "0.65 eV"}, "hole barrier": {"bar": "missed, with an error in a change of substrate of 0.80 eV, against a bar of 0.40 and 1.71 for predicting no change", "least_change_taken_as_resolved": "0.8 eV"}}, "failed": {"a barrier's change between two metals on one substrate": "an error of 0.44 eV, against a bar of 0.40 and 0.38 for predicting no change", "work of separation": "an error in a change of 1.04 J/m², against a bar of 0.45 and 0.54 for predicting no change"}}, "known_limit": "Against measurements of liquid metals on crystals with a gap, this method's works of separation did worse than predicting no change. They are those of ideal, clean faces, and can be many times the measured ones, above all on diamond, SiC and nitrides.", "warnings": ["Only those faces of SrNb₂O₆ that have small cells were tried, so it may have one of lower energy.", "Nothing tests how far the two crystals would react in time, or whether this interface could be grown. Other faces, endings or oxygen contents can give very different values."], "caution": "Some of these results are doubtful; see the notes after them.", "substrate": {"formula": "SrNb2O6", "space_group": "P2_1/c", "lattice_lengths_A": [7.688, 5.586, 11.003], "face": "(101)", "cells_in_the_ending": 1, "outer_planes_before_relaxing": "O, O₂ at 0.6 Å, Nb₂O₂ at 1.0 Å, SrO at 1.5 Å (the cut goes through a plane of O₂, and leaves it partly filled, with O)", "on_the_relaxed_bare_face": "each element's outermost atom lies at a depth of 0.0 Å for O, 1.4 Å for Sr and 1.5 Å for Nb", "hse06_gap_eV": 4.51, "r2scan_rvv10_gap_without_spin_orbit_coupling_eV": 3.51, "spin_orbit_coupling_included": true, "bare_ionisation_energy_eV": 8.46, "bare_electron_affinity_eV": 3.95}, "film": {"formula": "La10Si8O3", "space_group": "P6/mmm", "lattice_lengths_A": [10.943, 10.943, 4.663], "face": "(10-10)", "cells_in_the_ending": 1, "outer_planes_before_relaxing": "LaO, La at 0.8 Å, Si at 1.6 Å, La₂Si₂ at 2.7 Å (the cut goes through a plane of La₂O₂, and leaves it partly filled, with LaO)", "on_the_relaxed_bare_face": "each element's outermost atom lies at a depth of 0.0 Å for La, 0.3 Å for O and 1.7 Å for Si", "note": "The lattice lengths are the unstrained crystal's, and the bare levels the strained film's.", "bare_work_function_eV": 2.49}, "fit": "3 cells of La₁₀Si₈O₃(10-10) on 2 of SrNb₂O₆(101), with [1-210] along [010], in 150.4 Å² and 342 atoms; the film is strained by +2.1% and −3.8% in the plane and +1.5% along its normal", "values": {"electron_barrier_eV": 0.19, "hole_barrier_eV": 4.32, "work_of_separation_J_per_m2": 1.27, "shortest_distance_across_A": 2.03, "interface_dipole_eV": -1.65}, "standard_errors": {"work_of_separation_J_per_m2": 0.04, "electron_barrier_eV": 0.2, "hole_barrier_eV": 0.2, "interface_dipole_eV": 0.33, "shortest_distance_across_A": 0.1}, "definitions": {"electron_barrier_eV": "The substrate's conduction edge less the Fermi level.", "hole_barrier_eV": "The Fermi level less the substrate's valence edge.", "work_of_separation_J_per_m2": "The energy to part the interface into two relaxed slabs, with the film still strained.", "shortest_distance_across_A": "The shortest distance between an atom of the substrate and one of the film.", "interface_dipole_eV": "How far joining raises the film's levels against the substrate's, from where a common vacuum level puts them.", "standard_errors": "Rough allowances for tied endings, a field in a slab, charge in r²SCAN's bands or a semimetal's gap on the k-mesh. They aren't statistical, and leave out the method's own error."}, "search": ["the learned potential PET-MAD, with D3's dispersion, relaxed 96 placings of 3 pairs of endings, and has a work of separation of 1.29 J/m² for this one", "SrNb₂O₆ ends, before relaxing and in one cell of its face, in O, O₂ at 0.6 Å, Nb₂O₂ at 1.0 Å, SrO at 1.5 Å (the cut goes through a plane of O₂, and leaves it partly filled, with O)", "La₁₀Si₈O₃ ends, before relaxing and in one cell of its face, in LaO, La at 0.8 Å, Si at 1.6 Å, La₂Si₂ at 2.7 Å (the cut goes through a plane of La₂O₂, and leaves it partly filled, with LaO)"], "other_endings": ["in the same DFT with La₁₀Si₈O₃ ending in La₂Si₂, Si at 1.2 Å, La at 2.0 Å, La₂O₂ at 2.7 Å, which ranks 0.00 J/m² behind: electron barrier 0.21 eV, hole barrier 4.30 eV, dipole −1.11 eV and work of separation 1.35 J/m², with a bare work function of 3.05 eV for La₁₀Si₈O₃ and La–O nearest across (its joined cell's furthest atom, of O, moved 1.72 Å; less sure, for charge in r²SCAN's own bands, a rearranged joined cell and a slab that may have changed form)", "in the same DFT with La₁₀Si₈O₃ ending in La₂Si₂O, La₂Si₂ at 2.0 Å, which ranks 0.21 J/m² behind: electron barrier 0.19 eV, hole barrier 4.32 eV, dipole −1.32 eV and work of separation 1.12 J/m², with a bare work function of 2.81 eV for La₁₀Si₈O₃ and La–O nearest across (its joined cell's furthest atom, of O, moved 1.13 Å; less sure, for charge in r²SCAN's own bands and a slab that may have changed form)", "another pair of endings ties with the first, in this ranking or in the potential's alone, so its values could have come first"], "bonding": "shortest distance across 2.03 Å (O–Nb, the film's atom first); contacts within 1.17 times their covalent radii and 0.7 Å of both atoms' shortest: O–Nb 0.7 per nm² at 2.03 Å, La–O 9.3 per nm² at 2.33–2.67 Å", "structure": {"cell_A": [[11.173, 0.0, 0.0], [0.0, 13.462, 0.0], [0.0, 0.0, 53.76]], "symbols": "O O O O Nb O Nb Sr O O Sr Nb O Nb O O O O O O O O Nb O Nb Sr O O Sr Nb O Nb O O O O O O O O Nb O Nb Sr O O Sr Nb O Nb O O O O O O O O Nb O Nb Sr O O Sr Nb O Nb O O O O O O O O Nb O Nb Sr O O Sr Nb O Nb O O O O O O O O Nb O Nb Sr O O Sr Nb O Nb O O O O O O O O Nb O Nb Sr O O Sr Nb O Nb O O O O O O O O Nb O Nb Sr O O Sr Nb O Nb O O O O O O O O Nb O Nb Sr O O Sr Nb O Nb O O O O O O O O Nb O Nb Sr O O Sr Nb O Nb O O O O O O O O Nb O Nb Sr O O Sr Nb O Nb O O O O O O O O Nb O Nb Sr O O Sr Nb O Nb O O O O La O La Si Si Si La La La La Si Si O La La Si Si Si La La La O O La Si Si Si La La La La Si Si O La La Si Si Si La La O La O La Si Si Si La La La La Si Si O La La Si Si Si La La La O O La Si Si Si La La La La Si Si O La La Si Si Si La La O La O La Si Si Si La La La La Si Si O La La Si Si Si La La La O O La Si Si Si La La La La Si Si O La La Si Si Si La La O", "substrate_atoms": 216, "positions_from_the_learned_potential_A": [[3.03, 0.46, 7.33], [4.66, 6.92, 7.76], [0.66, 4.1, 8.18], [3.69, 10.93, 8.27], [2.61, 1.32, 8.77], [1.75, 8.81, 8.37], [0.17, 7.81, 8.84], [2.81, 5.28, 8.76], [3.66, 2.92, 8.83], [0.7, 1.45, 9.02], [5.27, 12.52, 9.27], [2.9, 9.95, 9.5], [4.67, 8.91, 9.84], [5.56, 3.25, 9.57], [0.96, 6.52, 9.9], [3.14, 0.13, 10.09], [1.52, 11.08, 10.2], [4.48, 4.79, 10.51], [1.3, 3.92, 10.77], [3.95, 11.17, 11.0], [2.47, 8.63, 11.29], [4.81, 2.1, 11.39], [0.23, 5.6, 11.68], [0.78, 13.23, 11.61], [2.58, 12.29, 11.71], [0.18, 9.73, 12.04], [4.84, 7.16, 12.13], [2.07, 6.02, 12.32], [3.04, 3.6, 12.49], [5.39, 0.97, 12.71], [3.58, 13.45, 12.8], [2.94, 7.65, 12.79], [2.0, 11.12, 13.05], [5.4, 4.56, 13.16], [1.23, 2.04, 13.42], [4.02, 9.25, 13.74], [1.57, 8.47, 13.84], [4.36, 2.21, 14.17], [0.18, 13.16, 14.43], [3.59, 6.59, 14.54], [2.64, 10.11, 14.77], [2.01, 4.27, 14.8], [0.19, 3.32, 14.83], [2.6, 0.67, 15.12], [3.55, 11.69, 15.3], [0.76, 10.55, 15.43], [5.39, 8.1, 15.61], [2.99, 5.45, 15.89], [4.8, 4.5, 15.93], [5.43, 12.12, 15.96], [0.8, 2.18, 16.19], [2.98, 9.07, 16.3], [1.57, 6.56, 16.56], [4.36, 0.3, 16.88], [1.22, 12.99, 16.99], [4.02, 6.73, 17.31], [2.61, 4.22, 17.57], [4.79, 11.11, 17.68], [0.15, 1.17, 17.91], [0.78, 8.79, 17.94], [2.6, 7.84, 17.98], [0.2, 5.19, 18.26], [4.83, 2.74, 18.44], [2.04, 1.6, 18.57], [2.99, 12.62, 18.75], [5.39, 9.97, 19.04], [3.58, 9.02, 19.07], [2.95, 3.18, 19.1], [2.0, 6.7, 19.33], [5.4, 0.13, 19.44], [1.23, 11.08, 19.7], [4.02, 4.82, 20.03], [1.57, 4.04, 20.13], [4.36, 11.25, 20.45], [0.21, 8.72, 20.7], [3.64, 2.2, 20.83], [2.63, 5.67, 20.98], [2.02, 13.31, 21.03], [0.2, 12.33, 21.07], [2.58, 9.71, 21.34], [3.51, 7.28, 21.65], [0.71, 6.1, 21.72], [5.43, 3.63, 21.87], [3.06, 0.98, 22.09], [4.9, 0.15, 22.18], [5.38, 7.67, 22.19], [0.8, 11.27, 22.52], [2.98, 4.64, 22.55], [1.65, 2.08, 22.82], [4.23, 9.38, 23.21], [1.12, 8.57, 23.23], [4.07, 2.26, 23.64], [2.77, 13.1, 23.67], [4.76, 6.81, 23.99], [0.11, 10.05, 24.18], [0.71, 4.25, 23.95], [2.67, 3.4, 24.17], [0.32, 0.72, 24.39], [4.96, 11.88, 24.9], [2.11, 10.36, 25.11], [2.78, 7.8, 24.7], [5.57, 5.63, 25.16], [3.69, 4.68, 25.21], [2.97, 12.05, 25.18], [1.9, 2.5, 25.63], [5.03, 9.29, 25.9], [1.16, 6.21, 25.92], [1.64, 13.05, 26.0], [8.62, 0.46, 7.33], [10.24, 6.92, 7.76], [6.24, 4.1, 8.18], [9.28, 10.93, 8.27], [8.2, 1.32, 8.77], [7.34, 8.81, 8.37], [5.75, 7.81, 8.84], [8.4, 5.28, 8.76], [9.25, 2.92, 8.83], [6.28, 1.45, 9.02], [10.86, 12.52, 9.27], [8.49, 9.95, 9.5], [10.25, 8.91, 9.84], [11.14, 3.25, 9.57], [6.54, 6.52, 9.9], [8.72, 0.13, 10.09], [7.1, 11.08, 10.2], [10.07, 4.79, 10.51], [6.89, 3.92, 10.77], [9.54, 11.17, 11.0], [8.05, 8.63, 11.29], [10.4, 2.1, 11.39], [5.82, 5.6, 11.68], [6.37, 13.23, 11.61], [8.17, 12.29, 11.71], [5.76, 9.73, 12.04], [10.43, 7.16, 12.13], [7.66, 6.02, 12.32], [8.63, 3.6, 12.49], [10.98, 0.97, 12.71], [9.16, 13.45, 12.8], [8.53, 7.65, 12.79], [7.58, 11.12, 13.05], [10.99, 4.56, 13.16], [6.81, 2.04, 13.42], [9.6, 9.25, 13.74], [7.16, 8.47, 13.84], [9.95, 2.21, 14.17], [5.77, 13.16, 14.43], [9.18, 6.59, 14.54], [8.23, 10.11, 14.77], [7.6, 4.27, 14.8], [5.78, 3.32, 14.83], [8.18, 0.67, 15.12], [9.13, 11.69, 15.3], [6.34, 10.55, 15.43], [10.97, 8.1, 15.61], [8.57, 5.45, 15.89], [10.39, 4.5, 15.93], [11.02, 12.12, 15.96], [6.38, 2.18, 16.19], [8.56, 9.07, 16.3], [7.15, 6.56, 16.56], [9.95, 0.3, 16.88], [6.81, 12.99, 16.99], [9.61, 6.73, 17.31], [8.19, 4.22, 17.57], [10.38, 11.11, 17.68], [5.74, 1.17, 17.91], [6.37, 8.79, 17.94], [8.19, 7.84, 17.98], [5.78, 5.19, 18.26], [10.42, 2.74, 18.44], [7.62, 1.6, 18.57], [8.58, 12.62, 18.75], [10.98, 9.97, 19.04], [9.16, 9.02, 19.07], [8.53, 3.18, 19.1], [7.58, 6.7, 19.33], [10.99, 0.13, 19.44], [6.81, 11.08, 19.7], [9.6, 4.82, 20.03], [7.16, 4.04, 20.13], [9.95, 11.25, 20.45], [5.77, 8.76, 20.76], [9.12, 2.15, 20.89], [8.22, 5.61, 21.06], [7.64, 13.25, 21.21], [5.79, 12.32, 21.1], [8.12, 9.71, 21.35], [9.08, 7.28, 21.61], [6.32, 6.12, 21.76], [10.98, 3.55, 21.77], [8.62, 1.01, 22.22], [10.36, 0.04, 22.26], [10.92, 7.65, 22.11], [6.29, 11.22, 22.55], [8.61, 4.63, 22.61], [7.19, 2.1, 23.0], [9.86, 9.39, 23.12], [6.69, 8.61, 23.36], [9.6, 2.2, 23.75], [8.1, 13.25, 24.22], [10.31, 6.73, 23.98], [5.6, 10.09, 24.28], [6.46, 4.3, 24.21], [8.17, 3.29, 24.47], [5.81, 0.73, 24.45], [10.44, 11.79, 24.87], [7.57, 10.44, 25.11], [8.55, 8.13, 24.9], [10.96, 5.38, 25.02], [9.36, 4.46, 25.55], [8.63, 11.94, 25.36], [7.34, 2.42, 25.86], [10.79, 9.15, 25.65], [6.82, 6.76, 25.98], [8.29, 12.35, 27.15], [8.49, 9.86, 46.43], [9.16, 12.11, 46.28], [0.26, 12.11, 45.66], [6.14, 9.86, 44.68], [10.51, 9.87, 43.85], [1.76, 9.86, 43.98], [4.06, 12.11, 44.0], [8.2, 12.11, 43.6], [0.59, 12.11, 41.78], [6.1, 9.86, 41.63], [9.39, 9.86, 41.73], [2.98, 9.87, 41.85], [6.61, 12.1, 41.59], [8.34, 12.09, 39.74], [4.05, 12.13, 39.67], [1.8, 9.87, 39.69], [10.58, 9.85, 39.71], [6.21, 9.86, 38.57], [0.53, 12.11, 37.75], [3.3, 9.87, 36.9], [8.91, 9.86, 36.95], [3.59, 12.11, 37.13], [9.22, 12.11, 37.14], [6.1, 12.11, 36.2], [0.59, 9.87, 35.38], [4.98, 9.86, 34.24], [7.39, 9.88, 34.25], [9.74, 12.13, 34.16], [2.64, 12.09, 34.1], [6.17, 12.1, 32.09], [0.43, 9.89, 32.22], [3.77, 9.86, 32.17], [8.5, 9.87, 32.03], [0.95, 12.11, 32.5], [2.54, 12.13, 30.33], [9.47, 12.16, 29.39], [7.23, 9.84, 29.93], [4.83, 9.89, 30.02], [0.4, 9.93, 29.34], [5.87, 12.05, 28.02], [2.69, 9.78, 27.52], [3.63, 12.01, 27.22], [8.49, 5.37, 46.43], [9.16, 7.62, 46.28], [0.26, 7.62, 45.66], [6.14, 5.38, 44.68], [10.51, 5.38, 43.85], [1.76, 5.38, 43.98], [4.06, 7.62, 44.0], [8.2, 7.62, 43.6], [0.59, 7.62, 41.78], [6.1, 5.37, 41.63], [9.39, 5.37, 41.73], [2.98, 5.38, 41.85], [6.61, 7.62, 41.59], [8.34, 7.6, 39.74], [4.05, 7.64, 39.67], [1.8, 5.38, 39.69], [10.58, 5.37, 39.71], [6.21, 5.38, 38.57], [0.53, 7.62, 37.75], [3.3, 5.38, 36.9], [8.91, 5.38, 36.95], [3.59, 7.62, 37.13], [9.22, 7.62, 37.14], [6.1, 7.62, 36.2], [0.59, 5.38, 35.38], [4.98, 5.37, 34.24], [7.39, 5.39, 34.25], [9.74, 7.64, 34.16], [2.64, 7.61, 34.1], [6.15, 7.62, 32.1], [0.46, 5.37, 32.24], [3.79, 5.38, 32.19], [8.53, 5.38, 32.06], [0.9, 7.63, 32.45], [2.57, 7.58, 30.28], [9.55, 7.61, 29.88], [7.3, 5.36, 29.95], [4.93, 5.4, 30.09], [0.42, 5.34, 29.33], [5.71, 7.58, 27.94], [2.83, 5.24, 27.38], [3.28, 7.6, 27.75], [8.49, 0.89, 46.43], [9.16, 3.14, 46.28], [0.26, 3.13, 45.66], [6.14, 0.89, 44.68], [10.51, 0.89, 43.85], [1.76, 0.89, 43.98], [4.06, 3.13, 44.0], [8.2, 3.13, 43.6], [0.59, 3.14, 41.78], [6.1, 0.89, 41.63], [9.39, 0.89, 41.73], [2.98, 0.9, 41.85], [6.61, 3.13, 41.59], [8.34, 3.11, 39.74], [4.05, 3.15, 39.67], [1.8, 0.9, 39.69], [10.58, 0.88, 39.71], [6.21, 0.89, 38.57], [0.53, 3.13, 37.75], [3.3, 0.89, 36.9], [8.91, 0.89, 36.95], [3.59, 3.14, 37.13], [9.22, 3.13, 37.14], [6.1, 3.13, 36.2], [0.59, 0.89, 35.38], [4.98, 0.88, 34.24], [7.39, 0.9, 34.25], [9.74, 3.15, 34.16], [2.64, 3.12, 34.1], [6.16, 3.13, 32.11], [0.43, 0.88, 32.23], [3.79, 0.88, 32.17], [8.52, 0.89, 32.06], [0.91, 3.12, 32.49], [2.64, 3.14, 30.33], [9.56, 3.15, 29.86], [7.25, 0.91, 29.99], [4.89, 0.79, 30.03], [0.45, 0.92, 29.33], [5.93, 3.09, 28.06], [2.68, 1.08, 27.43], [3.62, 3.13, 28.02]], "relaxed_positions_A": [[3.03, 0.46, 7.33], [4.66, 6.92, 7.76], [0.66, 4.1, 8.18], [3.69, 10.93, 8.27], [2.61, 1.32, 8.77], [1.75, 8.81, 8.37], [0.17, 7.81, 8.84], [2.81, 5.28, 8.76], [3.66, 2.92, 8.83], [0.7, 1.45, 9.02], [5.27, 12.52, 9.27], [2.9, 9.95, 9.5], [4.67, 8.91, 9.84], [5.56, 3.25, 9.57], [0.96, 6.52, 9.9], [3.14, 0.13, 10.09], [1.52, 11.08, 10.2], [4.48, 4.79, 10.51], [1.3, 3.92, 10.77], [3.95, 11.17, 11.0], [2.47, 8.63, 11.29], [4.81, 2.1, 11.39], [0.23, 5.6, 11.68], [0.78, 13.23, 11.61], [2.58, 12.29, 11.71], [0.18, 9.73, 12.04], [4.84, 7.16, 12.13], [2.07, 6.02, 12.32], [3.04, 3.6, 12.49], [5.39, 0.97, 12.71], [3.58, 13.45, 12.8], [2.94, 7.65, 12.79], [2.0, 11.12, 13.05], [5.4, 4.56, 13.16], [1.23, 2.04, 13.42], [4.02, 9.25, 13.74], [1.57, 8.47, 13.84], [4.36, 2.21, 14.17], [0.18, 13.16, 14.43], [3.59, 6.59, 14.54], [2.64, 10.11, 14.77], [2.01, 4.27, 14.8], [0.19, 3.32, 14.83], [2.6, 0.67, 15.12], [3.55, 11.69, 15.3], [0.76, 10.55, 15.43], [5.39, 8.1, 15.61], [2.99, 5.45, 15.89], [4.8, 4.5, 15.93], [5.43, 12.12, 15.96], [0.8, 2.18, 16.19], [2.98, 9.07, 16.3], [1.57, 6.56, 16.56], [4.36, 0.3, 16.88], [1.22, 12.99, 16.99], [4.02, 6.73, 17.31], [2.61, 4.22, 17.57], [4.79, 11.11, 17.68], [0.15, 1.17, 17.91], [0.78, 8.79, 17.94], [2.6, 7.84, 17.98], [0.2, 5.19, 18.26], [4.83, 2.74, 18.44], [2.04, 1.6, 18.57], [2.99, 12.62, 18.75], [5.39, 9.97, 19.04], [3.58, 9.02, 19.07], [2.95, 3.18, 19.1], [2.0, 6.7, 19.33], [5.4, 0.13, 19.44], [1.23, 11.08, 19.7], [4.02, 4.82, 20.03], [1.57, 4.04, 20.13], [4.36, 11.25, 20.45], [0.2, 8.71, 20.69], [3.54, 2.19, 20.84], [2.59, 5.66, 20.92], [2.04, 13.26, 21.1], [0.19, 12.37, 21.05], [2.6, 9.74, 21.4], [3.52, 7.25, 21.66], [0.76, 6.15, 21.84], [5.41, 3.61, 21.87], [3.06, 0.95, 22.17], [4.89, 0.19, 22.12], [5.39, 7.7, 22.23], [0.78, 11.28, 22.54], [2.93, 4.65, 22.58], [1.63, 2.11, 22.88], [4.29, 9.41, 23.29], [1.14, 8.59, 23.27], [4.12, 2.28, 23.62], [2.89, 13.16, 23.86], [4.85, 6.96, 24.11], [0.16, 10.14, 24.07], [0.79, 4.44, 24.25], [2.68, 3.36, 24.16], [0.29, 0.79, 24.46], [4.97, 11.85, 25.13], [1.99, 10.41, 25.1], [2.51, 6.72, 23.91], [5.62, 5.68, 25.21], [3.72, 4.72, 25.16], [2.92, 12.03, 25.41], [1.93, 2.49, 25.63], [5.65, 9.5, 26.1], [1.24, 6.54, 25.99], [1.55, 13.05, 26.07], [8.62, 0.46, 7.33], [10.24, 6.92, 7.76], [6.24, 4.1, 8.18], [9.28, 10.93, 8.27], [8.2, 1.32, 8.77], [7.34, 8.81, 8.37], [5.75, 7.81, 8.84], [8.4, 5.28, 8.76], [9.25, 2.92, 8.83], [6.28, 1.45, 9.02], [10.86, 12.52, 9.27], [8.49, 9.95, 9.5], [10.25, 8.91, 9.84], [11.14, 3.25, 9.57], [6.54, 6.52, 9.9], [8.72, 0.13, 10.09], [7.1, 11.08, 10.2], [10.07, 4.79, 10.51], [6.89, 3.92, 10.77], [9.54, 11.17, 11.0], [8.05, 8.63, 11.29], [10.4, 2.1, 11.39], [5.82, 5.6, 11.68], [6.37, 13.23, 11.61], [8.17, 12.29, 11.71], [5.76, 9.73, 12.04], [10.43, 7.16, 12.13], [7.66, 6.02, 12.32], [8.63, 3.6, 12.49], [10.98, 0.97, 12.71], [9.16, 13.45, 12.8], [8.53, 7.65, 12.79], [7.58, 11.12, 13.05], [10.99, 4.56, 13.16], [6.81, 2.04, 13.42], [9.6, 9.25, 13.74], [7.16, 8.47, 13.84], [9.95, 2.21, 14.17], [5.77, 13.16, 14.43], [9.18, 6.59, 14.54], [8.23, 10.11, 14.77], [7.6, 4.27, 14.8], [5.78, 3.32, 14.83], [8.18, 0.67, 15.12], [9.13, 11.69, 15.3], [6.34, 10.55, 15.43], [10.97, 8.1, 15.61], [8.57, 5.45, 15.89], [10.39, 4.5, 15.93], [11.02, 12.12, 15.96], [6.38, 2.18, 16.19], [8.56, 9.07, 16.3], [7.15, 6.56, 16.56], [9.95, 0.3, 16.88], [6.81, 12.99, 16.99], [9.61, 6.73, 17.31], [8.19, 4.22, 17.57], [10.38, 11.11, 17.68], [5.74, 1.17, 17.91], [6.37, 8.79, 17.94], [8.19, 7.84, 17.98], [5.78, 5.19, 18.26], [10.42, 2.74, 18.44], [7.62, 1.6, 18.57], [8.58, 12.62, 18.75], [10.98, 9.97, 19.04], [9.16, 9.02, 19.07], [8.53, 3.18, 19.1], [7.58, 6.7, 19.33], [10.99, 0.13, 19.44], [6.81, 11.08, 19.7], [9.6, 4.82, 20.03], [7.16, 4.04, 20.13], [9.95, 11.25, 20.45], [5.76, 8.79, 20.74], [9.14, 2.18, 20.87], [8.19, 5.61, 21.07], [7.66, 13.24, 21.2], [5.81, 12.34, 21.08], [8.1, 9.72, 21.38], [9.06, 7.25, 21.64], [6.28, 6.12, 21.74], [10.96, 3.67, 21.93], [8.63, 1.04, 22.22], [10.39, 0.08, 22.25], [10.88, 7.71, 22.17], [6.24, 11.31, 22.64], [8.58, 4.64, 22.61], [7.18, 2.11, 22.95], [9.89, 9.36, 23.07], [6.75, 8.64, 23.32], [9.61, 2.25, 23.7], [8.15, 13.36, 24.15], [10.33, 6.72, 24.14], [5.7, 10.14, 24.25], [6.44, 4.35, 24.19], [8.12, 3.3, 24.44], [5.78, 0.66, 24.4], [10.51, 11.86, 24.83], [7.76, 10.54, 24.81], [8.52, 8.19, 24.96], [10.91, 5.47, 25.35], [9.28, 4.44, 25.52], [8.7, 12.03, 25.28], [7.27, 2.42, 25.84], [10.69, 9.26, 25.64], [6.91, 6.69, 26.08], [8.22, 12.3, 27.06], [8.44, 9.85, 46.36], [9.11, 12.1, 46.21], [0.21, 12.1, 45.59], [6.09, 9.85, 44.6], [10.47, 9.86, 43.78], [1.71, 9.86, 43.91], [4.02, 12.1, 43.93], [8.16, 12.1, 43.53], [0.54, 12.1, 41.71], [6.05, 9.85, 41.56], [9.34, 9.85, 41.66], [2.93, 9.86, 41.78], [6.57, 12.1, 41.52], [8.29, 12.08, 39.67], [4.0, 12.12, 39.6], [1.76, 9.86, 39.62], [10.53, 9.85, 39.64], [6.16, 9.86, 38.5], [0.48, 12.1, 37.68], [3.25, 9.86, 36.83], [8.86, 9.86, 36.88], [3.54, 12.1, 37.06], [9.17, 12.1, 37.07], [6.05, 12.1, 36.13], [0.54, 9.86, 35.3], [4.93, 9.85, 34.17], [7.35, 9.87, 34.18], [9.69, 12.12, 34.09], [2.59, 12.08, 34.03], [6.15, 12.1, 32.0], [0.47, 9.9, 32.12], [3.71, 9.88, 32.1], [8.52, 9.87, 32.03], [0.64, 12.12, 32.7], [2.64, 11.96, 29.78], [9.38, 12.16, 29.23], [7.27, 9.83, 29.92], [4.91, 9.88, 30.06], [0.33, 9.95, 29.26], [5.78, 11.67, 27.64], [1.44, 8.76, 26.87], [3.48, 12.05, 27.36], [8.44, 5.36, 46.36], [9.11, 7.62, 46.21], [0.21, 7.61, 45.59], [6.09, 5.37, 44.6], [10.47, 5.37, 43.78], [1.71, 5.37, 43.91], [4.02, 7.61, 43.93], [8.16, 7.61, 43.53], [0.54, 7.61, 41.71], [6.05, 5.37, 41.56], [9.34, 5.36, 41.66], [2.93, 5.38, 41.78], [6.57, 7.61, 41.52], [8.29, 7.59, 39.67], [4.0, 7.63, 39.6], [1.76, 5.38, 39.62], [10.53, 5.36, 39.64], [6.16, 5.37, 38.5], [0.48, 7.61, 37.68], [3.25, 5.37, 36.83], [8.86, 5.37, 36.88], [3.54, 7.61, 37.06], [9.17, 7.61, 37.07], [6.05, 7.61, 36.13], [0.54, 5.37, 35.3], [4.93, 5.36, 34.17], [7.35, 5.38, 34.18], [9.69, 7.63, 34.09], [2.59, 7.6, 34.03], [6.12, 7.63, 32.04], [0.51, 5.35, 31.95], [3.73, 5.37, 32.12], [8.54, 5.36, 32.03], [0.64, 7.6, 32.47], [2.63, 7.66, 30.16], [9.49, 7.62, 29.9], [7.26, 5.37, 29.94], [4.89, 5.41, 30.06], [0.26, 5.44, 28.93], [5.66, 7.77, 27.87], [2.89, 5.26, 27.35], [3.28, 7.59, 27.84], [8.44, 0.88, 46.36], [9.11, 3.13, 46.21], [0.21, 3.12, 45.59], [6.09, 0.88, 44.6], [10.47, 0.88, 43.78], [1.71, 0.88, 43.91], [4.02, 3.12, 43.93], [8.16, 3.12, 43.53], [0.54, 3.13, 41.71], [6.05, 0.88, 41.56], [9.34, 0.88, 41.66], [2.93, 0.89, 41.78], [6.57, 3.12, 41.52], [8.29, 3.11, 39.67], [4.0, 3.14, 39.6], [1.76, 0.89, 39.62], [10.53, 0.87, 39.64], [6.16, 0.88, 38.5], [0.48, 3.12, 37.68], [3.25, 0.88, 36.83], [8.86, 0.88, 36.88], [3.54, 3.13, 37.06], [9.17, 3.12, 37.07], [6.05, 3.12, 36.13], [0.54, 0.88, 35.3], [4.93, 0.87, 34.17], [7.35, 0.89, 34.18], [9.69, 3.14, 34.09], [2.59, 3.11, 34.03], [6.12, 3.11, 32.04], [0.5, 0.84, 32.01], [3.76, 0.81, 32.05], [8.54, 0.88, 32.02], [0.74, 3.11, 32.48], [2.71, 3.12, 30.24], [9.5, 3.15, 29.67], [7.28, 0.94, 29.95], [4.9, 0.75, 29.94], [0.32, 0.92, 29.13], [5.99, 3.08, 27.98], [2.64, 1.14, 27.42], [3.69, 3.16, 27.94]], "largest_force_eV_per_A": 0.077}, "notes_on_the_results": {"warnings": ["SrNb₂O₆'s bare levels, and so the dipole, are those of its partly filled plane, and may be far from a real surface's. So may the line-up, where the crystals hardly bond.", "The Fermi level has reached r²SCAN's own conduction band, whose carriers hold it back, so the barriers are less sure. The edges are read just behind the relaxed atoms.", "The joined cell has rearranged, moving an atom of Sr in SrNb₂O₆ by 1.9 Å and an atom of La in La₁₀Si₈O₃ by 2.2 Å, and another search could end elsewhere.", "The crystals have begun to react or mix, and the values include that. These atoms have lost at least half of their shortest bonds to their own crystal, and are bonded to the other: 1 La of La₁₀Si₈O₃ (from O to O).", "In the joined cell, through much of the slab of La₁₀Si₈O₃, some distances between neighbours have changed by about 0.4 Å beyond any strain, so it may no longer have the structure that is named."]}, "run_times": ["structure search with the learned potential PET-MAD and D3 (342 atoms): 1,808 s on 16 vCPUs (AMD EPYC).", "r²SCAN+rVV10 potentials and edges of a bulk crystal in our DFT code (36 atoms): 17 s on 16 vCPUs (AMD EPYC).", "HSE06 band edges of a bulk crystal in our DFT code (36 atoms): 12 s on 60 vCPUs (AMD EPYC).", "r²SCAN+rVV10 relaxation of a slab in our DFT code, 4 runs (126 to 342 atoms): 346 to 2,657 s each on 16 vCPUs (Intel Xeon).", "r²SCAN+rVV10 single point of a slab in our DFT code, 3 runs (342 atoms): 507 to 790 s each on 60 vCPUs (AMD EPYC, Intel Xeon).", "r²SCAN+rVV10 single point of a slab in our DFT code, 3 runs (126 to 216 atoms): 298 to 352 s each on 16 vCPUs (Intel Xeon).", "r²SCAN+rVV10 relaxation of a slab in our DFT code, 2 runs (342 atoms): 2,454 to 2,790 s each on 60 vCPUs (Intel Xeon).", "r²SCAN+rVV10 relaxation of a slab in our DFT code (126 atoms): 3,127 s on 16 vCPUs (Intel Xeon).", "r²SCAN+rVV10 single point of a slab in our DFT code (126 atoms): 1,205 s on 16 vCPUs (Intel Xeon)."]}